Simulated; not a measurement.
{"formula": "K2VSeS2", "space_group": "P-1", "property": "orbital make-up of the electronic states", "method": {"name": "r²SCAN+rVV10, with Löwdin's projections of the states", "program": "our DFT code", "known_error": "In our tests on 61 crystals, our DFT code and VASP agreed within 0.05 eV on a centre and 1 point on a share nine times in ten, but another choice of orbitals often changes a share by 10 to 60% of itself, and typically moves a centre by 0.1 eV, or by 0.3 for an early metal's d and 0.7 for a metal's p."}, "notes": ["Our DFT code projects the states on free atoms' orbitals, made orthogonal by Löwdin's method, and our own script averages over energy, so counts and shares are approximate.", "A shell's centre is the mean energy of the middle 80% of its filled states, over all its element's atoms, and its marks are the means around their 10% and 90% points. Its count includes its share of the bonds, so a formally empty shell has one too.", "Energies are from the valence-band top, and states are counted down to −17 eV. A shell may have gaps between its marks, so its centre is a mean and needn't be a level. Weight in a distant band can pull a mark far out, and the centre too.", "The shares of the highest filled and the lowest empty state are means over any states that are degenerate with them. Those within 0.3 eV can differ, since a flatter band nearby can outweigh that state.", "The rest of the states lies in shells that aren't named, such as most elements' outer s, or in no orbital, as between the atoms. Most metals' empty p shells aren't projected on, so their neighbours' counts and shares take in part of that weight.", "These states are calculated without spin–orbit coupling, which would split Se 4p."], "caution": "The crystal's structure or ground state is in some doubt; see the notes after the results.", "values": {"filled_shells": {"K 3p": {"electrons_per_atom": 6.0, "centre_eV": -13.93, "lower_mark_eV": -14.1, "upper_mark_eV": -13.7}, "V 3d": {"electrons_per_atom": 3.8, "centre_eV": -2.58, "lower_mark_eV": -5.6, "upper_mark_eV": -0.1}, "Se 4p": {"electrons_per_atom": 4.8, "centre_eV": -2.19, "lower_mark_eV": -3.2, "upper_mark_eV": -1.3}, "S 3p": {"electrons_per_atom": 4.8, "centre_eV": -2.99, "lower_mark_eV": -4.2, "upper_mark_eV": -1.5}}, "shares_within_0.3_eV_of_the_valence_band_top_percent": {"V 3d": 81, "S 3p": 9, "Se 4p": 3, "the rest": 7}, "shares_within_0.3_eV_of_the_conduction_band_bottom_percent": {"V 3d": 73, "Se 4p": 12, "S 3p": 10, "the rest": 5}, "shares_of_the_highest_filled_state_percent": {"V 3d": 79, "S 3p": 10, "Se 4p": 4, "the rest": 7}, "shares_of_the_lowest_empty_state_percent": {"V 3d": 74, "Se 4p": 11, "S 3p": 8, "the rest": 7}}, "structure": {"cell": {"a": 6.761, "b": 7.198, "c": 8.293, "alpha": 74.04, "beta": 67.88, "gamma": 64.71}, "sites": [["K", "2i", 0.0823, 0.1987, 0.1417], ["K", "2i", 0.311, 0.5818, 0.3238], ["V", "2i", 0.3815, 0.0524, 0.6664], ["Se", "2i", 0.39, 0.8109, 0.9099], ["S", "2i", 0.1789, 0.365, 0.7239], ["S", "2i", 0.2632, 0.9674, 0.4897]], "relaxed_in": "r²SCAN+rVV10", "starting_structure": "a guess, made by putting other elements into another crystal's structure, and relaxing or resizing it with learned potentials"}, "ground_state": {"method": "r²SCAN+rVV10", "program": "our DFT code", "energy_above_hull_meV_per_atom": 5, "magnetic_order": "none"}, "notes_on_the_results": {"notes": ["The highest energy at which K 3p holds most of the states is −13.77 eV, and the next band begins 0.30 eV above that.", "The remaining notes are on the crystal's structure and ground state.", "At its size, the gap in r²SCAN+rVV10 is typically 20 to 40% too narrow, by our tests, and can be under half the real one."]}, "run_times": {"this_property": ["Our DFT code, r²SCAN+rVV10 single point with density of states (12 atoms, 100 k-points, 720-point k-mesh for the density of states): 65 s on 16 vCPUs (Intel Xeon)."]}}